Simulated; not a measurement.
{"material": "Pnma Pd₃B(001) on Pnma Sb₂S₃(100)", "family": "metals on semiconductors and insulators", "design": {"substrate": "Sb2S3", "film": "Pd3B", "fit": 1}, "method": "One abrupt interface between two stoichiometric slabs in vacuum, at 0 K, with the film strained to the substrate. Indices are on the axes of each space group's standard setting. Each crystal was relaxed beforehand in r²SCAN+rVV10 in VASP. The learned potential PET-MAD ranked its faces and endings, and with D3 chose the arrangement, and but for magnetic metals and some other magnets set the film's thinning and inner displacements and each slab's far face, which DFT holds as they are. r²SCAN+rVV10 in our DFT code (PAW, 480 eV, dipole correction) relaxed up to 6 Å on each side of the interface, and the same atoms of each slab alone, for up to three pairs of endings. The values are those of the pair with the highest work of separation less the cost of its two cuts, which is the potential's less what the bare slabs gain in DFT. Band edges are those of the unstrained bulk crystals in HSE06, plus any spin–orbit shift from r²SCAN in VASP, lined up by the atoms' potentials in each slab's middle, and followed to the interface along any field there.", "check_against_measurements": {"summary": "The barriers were compared with published measurements on 249 pairs, whatever face was measured and with a pair's two barriers related by its measured gap, and were 0.45 eV off for electrons and 0.53 for holes (root mean square), with the largest misses on wide gaps. Their differences between two substrates under one metal beat predicting none, though for electrons only narrowly without the gaps of over 5 eV, but those between two metals on one substrate didn't: they were 0.44 eV off against 0.38, though 70% of those measured at 0.2 eV or more had the right sign. The works were compared with those of 62 pairs, mostly from liquid drops on ceramics or glass and then raised by 28% (the median by which the solid metals' calculated surface energies exceed their liquids' measured surface tensions), and were 0.76 J/m² too high on average, most of all on nitrides, SiC and diamond, and their differences were worse than predicting none (1.04 against 0.54 J/m²). The dipole is unchecked. Where two metals' barriers were calculated to differ by 0.65 eV or more, the measured difference was typically a third of that, so a ranking of metals is the calculation's, and may not hold in real contacts. The 25 electron barriers that were calculated at 0.6 eV or less, with 1.5 eV or more for holes, were 0.5 eV too low on average. About a fifth of the library was added after this comparison: most of its magnets, ordered alloys and semimetals, every crystal of over 24 atoms, and those with Pr, Nd or a noble gas. Eleven electron barriers with those metals, seven of them Cr's, were then 0.77 eV off, or 0.43 without Cr on BN, which was 2.2 eV too low. Three more were stopped unfinished.", "properties": {"electron barrier": {"bar": "missed, with an error in a change of substrate of 0.63 eV, against a bar of 0.40 and 1.31 for predicting no change", "least_change_taken_as_resolved": "0.65 eV"}, "hole barrier": {"bar": "missed, with an error in a change of substrate of 0.80 eV, against a bar of 0.40 and 1.71 for predicting no change", "least_change_taken_as_resolved": "0.8 eV"}}, "failed": {"a barrier's change between two metals on one substrate": "an error of 0.44 eV, against a bar of 0.40 and 0.38 for predicting no change", "work of separation": "an error in a change of 1.04 J/m², against a bar of 0.45 and 0.54 for predicting no change"}}, "known_limit": "Against measurements of liquid metals on crystals with a gap, this method's works of separation did worse than predicting no change. They are those of ideal, clean faces, and can be many times the measured ones, above all on diamond, SiC and nitrides.", "warnings": ["Nothing tests how far the two crystals would react in time, or whether this interface could be grown. Other faces, endings or oxygen contents can give very different values."], "substrate": {"formula": "Sb2S3", "space_group": "Pnma", "lattice_lengths_A": [11.443, 3.839, 11.22], "face": "(100)", "cells_in_the_ending": 1, "outer_planes_before_relaxing": "S, SbS at 0.8 Å, SbS at 1.9 Å, SbS at 2.8 Å", "on_the_relaxed_bare_face": "each element's outermost atom lies at a depth of 0.0 Å for S and 0.7 Å for Sb", "hse06_gap_eV": 1.78, "r2scan_rvv10_gap_without_spin_orbit_coupling_eV": 1.47, "spin_orbit_coupling_included": true, "bare_ionisation_energy_eV": 5.78, "bare_electron_affinity_eV": 4.0}, "film": {"formula": "Pd3B", "space_group": "Pnma", "lattice_lengths_A": [5.474, 7.608, 4.852], "face": "(001)", "cells_in_the_ending": 1, "outer_planes_before_relaxing": "B, Pd₃ at 0.5 Å, Pd₃ at 1.3 Å, B at 1.8 Å", "on_the_relaxed_bare_face": "each element's outermost atom lies at a depth of 0.0 Å for Pd and 0.1 Å for B", "note": "The lattice lengths are the unstrained crystal's, and the bare levels the strained film's.", "bare_work_function_eV": 4.99}, "fit": "2 cells of Pd₃B(001) on 2 of Sb₂S₃(100), with [010] along [010], in 86.1 Å² and 160 atoms; the film is strained by +2.5% and +0.9% in the plane and −1.7% along its normal", "values": {"electron_barrier_eV": 0.72, "hole_barrier_eV": 1.07, "work_of_separation_J_per_m2": 0.99, "shortest_distance_across_A": 1.86, "interface_dipole_eV": 0.27}, "standard_errors": {}, "definitions": {"electron_barrier_eV": "The substrate's conduction edge less the Fermi level.", "hole_barrier_eV": "The Fermi level less the substrate's valence edge.", "work_of_separation_J_per_m2": "The energy to part the interface into two relaxed slabs, with the film still strained.", "shortest_distance_across_A": "The shortest distance between an atom of the substrate and one of the film.", "interface_dipole_eV": "How far joining raises the film's levels against the substrate's, from where a common vacuum level puts them."}, "search": ["the learned potential PET-MAD, with D3's dispersion, relaxed 32 placings, and has a work of separation of 1.10 J/m² for this one", "Sb₂S₃ ends, before relaxing and in one cell of its face, in S, SbS at 0.8 Å, SbS at 1.9 Å, SbS at 2.8 Å", "Pd₃B ends, before relaxing and in one cell of its face, in B, Pd₃ at 0.5 Å, Pd₃ at 1.3 Å, B at 1.8 Å"], "other_endings": [], "bonding": "shortest distance across 1.86 Å (B–S, the film's atom first); contacts within 1.17 times their covalent radii and 0.7 Å of both atoms' shortest: B–S 1.2 per nm² at 1.86 Å, Pd–S 4.6 per nm² at 2.37–2.78 Å, Pd–Sb 7.0 per nm² at 2.78–3.07 Å", "structure": {"cell_A": [[7.678, 0.0, 0.0], [0.0, 11.22, 0.0], [0.0, 0.0, 48.0]], "symbols": "S Sb S S Sb Sb S S Sb S S Sb S S Sb Sb S S Sb S S Sb S S Sb Sb S S Sb S S Sb S S Sb Sb S S Sb S S Sb S S Sb Sb S S Sb S S Sb S S Sb Sb S S Sb S S Sb S S Sb Sb S S Sb S S Sb S S Sb Sb S S Sb S B Pd Pd Pd Pd Pd Pd B B Pd Pd Pd Pd Pd Pd B B Pd Pd Pd Pd Pd Pd B B Pd Pd Pd Pd Pd Pd B B Pd Pd Pd Pd Pd Pd B B Pd Pd Pd Pd Pd Pd B B Pd Pd Pd Pd Pd Pd B B Pd Pd Pd Pd Pd Pd B B Pd Pd Pd Pd Pd Pd B B Pd Pd Pd Pd Pd Pd B", "substrate_atoms": 80, "positions_from_the_learned_potential_A": [[0.95, 2.08, 7.24], [2.87, 0.43, 7.93], [2.87, 4.95, 7.98], [0.96, 9.77, 9.06], [0.95, 3.83, 9.17], [2.87, 7.6, 9.92], [2.87, 1.31, 10.2], [0.95, 6.25, 10.95], [0.95, 10.8, 11.3], [2.87, 9.02, 11.97], [0.96, 3.47, 12.97], [2.88, 5.22, 13.63], [2.88, 0.68, 13.9], [0.96, 6.98, 14.75], [0.96, 1.95, 14.99], [2.88, 9.27, 15.65], [2.88, 4.24, 15.89], [0.96, 10.54, 16.74], [0.96, 6.0, 17.01], [2.88, 7.75, 17.66], [0.96, 2.14, 18.7], [2.88, 0.39, 19.35], [2.88, 4.93, 19.62], [0.96, 9.85, 20.47], [0.96, 3.66, 20.71], [2.88, 7.56, 21.37], [2.88, 1.37, 21.61], [0.96, 6.29, 22.46], [0.96, 10.83, 22.73], [2.88, 9.08, 23.39], [1.01, 3.34, 24.41], [2.89, 5.13, 24.99], [2.89, 0.61, 25.47], [0.89, 6.83, 26.12], [0.93, 2.06, 26.51], [2.87, 9.64, 26.79], [2.89, 4.14, 27.29], [0.97, 10.46, 28.35], [0.92, 5.72, 28.51], [2.88, 7.5, 28.67], [4.79, 2.08, 7.24], [6.71, 0.43, 7.93], [6.71, 4.95, 7.98], [4.79, 9.77, 9.06], [4.79, 3.83, 9.17], [6.71, 7.6, 9.92], [6.71, 1.31, 10.2], [4.79, 6.25, 10.95], [4.79, 10.8, 11.3], [6.71, 9.02, 11.97], [4.8, 3.47, 12.97], [6.72, 5.22, 13.63], [6.72, 0.68, 13.9], [4.8, 6.98, 14.75], [4.8, 1.95, 14.99], [6.72, 9.27, 15.65], [6.72, 4.24, 15.89], [4.8, 10.54, 16.74], [4.8, 6.0, 17.01], [6.72, 7.75, 17.66], [4.8, 2.14, 18.7], [6.72, 0.39, 19.35], [6.72, 4.93, 19.62], [4.8, 9.85, 20.47], [4.8, 3.66, 20.71], [6.72, 7.56, 21.37], [6.72, 1.37, 21.61], [4.8, 6.29, 22.46], [4.8, 10.83, 22.73], [6.72, 9.08, 23.39], [4.76, 3.34, 24.41], [6.73, 5.35, 25.03], [6.72, 0.63, 25.52], [4.88, 6.84, 26.12], [4.84, 2.05, 26.51], [6.72, 9.31, 27.03], [6.72, 4.06, 27.23], [4.78, 10.45, 28.34], [4.86, 5.72, 28.51], [6.72, 7.64, 29.01], [2.9, 10.95, 40.61], [6.74, 8.31, 40.76], [4.3, 6.8, 40.74], [1.49, 6.8, 40.74], [4.3, 9.56, 40.16], [1.5, 9.55, 40.16], [6.74, 11.12, 40.0], [2.9, 8.01, 39.62], [6.74, 9.25, 38.97], [2.9, 5.99, 38.46], [5.38, 7.59, 38.38], [0.42, 7.59, 38.37], [5.37, 10.38, 37.7], [0.43, 10.38, 37.7], [2.9, 8.78, 37.65], [6.74, 6.38, 37.2], [2.89, 10.74, 36.5], [6.73, 8.34, 36.1], [4.26, 6.75, 36.03], [1.53, 6.74, 36.02], [4.26, 9.55, 35.32], [1.53, 9.54, 35.33], [6.73, 11.15, 35.26], [2.9, 7.94, 34.8], [6.74, 9.2, 34.14], [2.9, 5.95, 33.76], [5.37, 7.6, 33.66], [0.42, 7.6, 33.65], [5.38, 10.39, 32.96], [0.42, 10.39, 32.97], [2.89, 8.78, 32.79], [6.74, 6.4, 32.5], [2.9, 10.76, 31.77], [6.73, 8.21, 31.27], [4.28, 6.7, 31.29], [1.51, 6.7, 31.28], [4.29, 9.61, 30.57], [1.49, 9.62, 30.58], [6.74, 11.07, 30.51], [2.89, 8.07, 30.46], [2.9, 5.34, 40.61], [6.74, 2.7, 40.76], [4.3, 1.19, 40.74], [1.49, 1.19, 40.74], [4.3, 3.95, 40.16], [1.5, 3.94, 40.16], [6.74, 5.51, 40.0], [2.9, 2.4, 39.62], [6.74, 3.64, 38.97], [2.9, 0.38, 38.46], [5.38, 1.98, 38.38], [0.42, 1.98, 38.37], [5.37, 4.77, 37.7], [0.43, 4.77, 37.7], [2.9, 3.17, 37.65], [6.74, 0.77, 37.2], [2.89, 5.13, 36.5], [6.73, 2.73, 36.1], [4.26, 1.14, 36.03], [1.53, 1.13, 36.02], [4.26, 3.92, 35.35], [1.53, 3.91, 35.35], [6.73, 5.54, 35.27], [2.9, 2.31, 34.84], [6.74, 3.53, 34.15], [2.9, 0.36, 33.7], [5.37, 1.95, 33.62], [0.43, 1.95, 33.62], [5.37, 4.74, 33.01], [0.42, 4.75, 33.01], [2.9, 3.17, 32.86], [6.73, 0.8, 32.34], [2.89, 5.14, 31.81], [6.73, 2.64, 31.29], [4.3, 1.12, 31.15], [1.49, 1.12, 31.15], [4.3, 3.97, 30.57], [1.5, 3.97, 30.57], [6.73, 5.36, 30.67], [2.9, 2.47, 30.7]], "relaxed_positions_A": [[0.95, 2.08, 7.24], [2.87, 0.43, 7.93], [2.87, 4.95, 7.98], [0.96, 9.77, 9.06], [0.95, 3.83, 9.17], [2.87, 7.6, 9.92], [2.87, 1.31, 10.2], [0.95, 6.25, 10.95], [0.95, 10.8, 11.3], [2.87, 9.02, 11.97], [0.96, 3.47, 12.97], [2.88, 5.22, 13.63], [2.88, 0.68, 13.9], [0.96, 6.98, 14.75], [0.96, 1.95, 14.99], [2.88, 9.27, 15.65], [2.88, 4.24, 15.89], [0.96, 10.54, 16.74], [0.96, 6.0, 17.01], [2.88, 7.75, 17.66], [0.96, 2.14, 18.7], [2.88, 0.39, 19.35], [2.88, 4.93, 19.62], [0.96, 9.85, 20.47], [0.96, 3.66, 20.71], [2.88, 7.56, 21.37], [2.88, 1.37, 21.61], [0.96, 6.29, 22.46], [0.96, 10.83, 22.73], [2.88, 9.08, 23.39], [1.02, 3.34, 24.37], [2.88, 5.12, 24.96], [2.88, 0.58, 25.44], [0.9, 6.87, 26.07], [0.92, 2.04, 26.45], [2.88, 9.63, 26.83], [2.88, 4.15, 27.26], [0.96, 10.47, 28.36], [0.91, 5.69, 28.52], [2.88, 7.49, 28.67], [4.79, 2.08, 7.24], [6.71, 0.43, 7.93], [6.71, 4.95, 7.98], [4.79, 9.77, 9.06], [4.79, 3.83, 9.17], [6.71, 7.6, 9.92], [6.71, 1.31, 10.2], [4.79, 6.25, 10.95], [4.79, 10.8, 11.3], [6.71, 9.02, 11.97], [4.8, 3.47, 12.97], [6.72, 5.22, 13.63], [6.72, 0.68, 13.9], [4.8, 6.98, 14.75], [4.8, 1.95, 14.99], [6.72, 9.27, 15.65], [6.72, 4.24, 15.89], [4.8, 10.54, 16.74], [4.8, 6.0, 17.01], [6.72, 7.75, 17.66], [4.8, 2.14, 18.7], [6.72, 0.39, 19.35], [6.72, 4.93, 19.62], [4.8, 9.85, 20.47], [4.8, 3.66, 20.71], [6.72, 7.56, 21.37], [6.72, 1.37, 21.61], [4.8, 6.29, 22.46], [4.8, 10.83, 22.73], [6.72, 9.08, 23.39], [4.75, 3.34, 24.37], [6.72, 5.44, 25.03], [6.72, 0.63, 25.44], [4.87, 6.88, 26.07], [4.85, 2.04, 26.45], [6.72, 9.26, 27.08], [6.72, 4.08, 27.2], [4.8, 10.47, 28.35], [4.86, 5.7, 28.52], [6.72, 7.61, 29.07], [2.9, 10.94, 40.65], [6.73, 8.31, 40.8], [4.3, 6.8, 40.78], [1.49, 6.8, 40.78], [4.3, 9.55, 40.2], [1.5, 9.55, 40.2], [6.73, 11.12, 40.05], [2.89, 8.0, 39.66], [6.74, 9.25, 39.01], [2.9, 5.99, 38.5], [5.38, 7.59, 38.42], [0.42, 7.59, 38.41], [5.37, 10.38, 37.74], [0.43, 10.38, 37.74], [2.9, 8.78, 37.69], [6.74, 6.37, 37.24], [2.89, 10.74, 36.54], [6.73, 8.34, 36.14], [4.26, 6.75, 36.07], [1.53, 6.74, 36.06], [4.26, 9.56, 35.37], [1.53, 9.55, 35.37], [6.73, 11.15, 35.3], [2.9, 7.92, 34.86], [6.73, 9.2, 34.19], [2.9, 5.94, 33.79], [5.37, 7.58, 33.71], [0.42, 7.58, 33.71], [5.38, 10.38, 33.0], [0.41, 10.38, 33.01], [2.9, 8.78, 32.87], [6.73, 6.39, 32.58], [2.9, 10.73, 31.79], [6.73, 8.23, 31.36], [4.28, 6.72, 31.34], [1.51, 6.72, 31.34], [4.3, 9.61, 30.62], [1.48, 9.61, 30.63], [6.74, 11.08, 30.57], [2.89, 8.05, 30.44], [2.9, 5.33, 40.65], [6.73, 2.7, 40.8], [4.3, 1.19, 40.78], [1.49, 1.19, 40.78], [4.3, 3.94, 40.2], [1.5, 3.94, 40.2], [6.73, 5.51, 40.05], [2.89, 2.39, 39.66], [6.74, 3.64, 39.01], [2.9, 0.38, 38.5], [5.38, 1.98, 38.42], [0.42, 1.98, 38.41], [5.37, 4.77, 37.74], [0.43, 4.77, 37.74], [2.9, 3.17, 37.69], [6.74, 0.76, 37.24], [2.89, 5.13, 36.54], [6.73, 2.73, 36.14], [4.26, 1.14, 36.07], [1.53, 1.13, 36.06], [4.25, 3.92, 35.38], [1.53, 3.91, 35.39], [6.73, 5.53, 35.31], [2.9, 2.3, 34.87], [6.74, 3.53, 34.2], [2.9, 0.36, 33.73], [5.37, 1.93, 33.67], [0.42, 1.93, 33.67], [5.37, 4.73, 33.05], [0.42, 4.73, 33.05], [2.9, 3.15, 32.89], [6.73, 0.81, 32.38], [2.89, 5.13, 31.84], [6.73, 2.67, 31.37], [4.29, 1.13, 31.23], [1.5, 1.13, 31.23], [4.3, 3.98, 30.62], [1.49, 3.98, 30.62], [6.73, 5.38, 30.72], [2.9, 2.48, 30.68]], "largest_force_eV_per_A": 0.035}, "run_times": ["structure search with the learned potential PET-MAD and D3 (160 atoms): 383 s on 16 vCPUs (AMD EPYC).", "r²SCAN+rVV10 potentials and edges of a bulk crystal in our DFT code (20 atoms): 6 s on 16 vCPUs (AMD EPYC).", "HSE06 band edges of a bulk crystal in our DFT code (20 atoms): 18 s on 16 vCPUs (AMD EPYC).", "r²SCAN+rVV10 relaxation of a slab in our DFT code, 3 runs (80 to 160 atoms): 66 to 413 s each on 16 vCPUs (Intel Xeon).", "r²SCAN+rVV10 single point of a slab in our DFT code, 3 runs (80 to 160 atoms): 95 to 554 s each on 16 vCPUs (Intel Xeon)."]}